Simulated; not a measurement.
{"formula": "Sc2Ga2Te", "space_group": "R-3m", "property": "Bader charges", "method": {"name": "r²SCAN, with Bader's analysis of the density", "program": "our DFT code", "known_error": "In our tests on over 100 crystals, our DFT code's and VASP's mean charges of an element differed by 0.01 e in the median, and by about 0.3 e at most, in perchlorates, where our DFT code's match a calculation with all the electrons."}, "notes": ["A Bader charge is not an oxidation state: in a salt it's usually smaller, and in an alloy it also counts how the atoms share the space.", "Our own script averages the atoms' charges, and gives any maximum of the density on a bond between two like atoms of a non-metal or metalloid to those atoms.", "Electrons between the atoms, as in an electride, count as an atom's unless the density has a maximum there.", "The values leave out spin–orbit coupling."], "values": {"mean_charges_e": {"Sc": 1.55, "Ga": -0.88, "Te": -1.34}, "mean_basin_volumes_Å3": {"Sc": 12.3, "Ga": 22.4, "Te": 37.4}}, "structure": {"cell": {"a": 4.054, "c": 22.518}, "sites": [["Sc", "6c", 0, 0, 0.4156], ["Ga", "6c", 0, 0, 0.1828], ["Te", "3a", 0, 0, 0]], "relaxed_in": "r²SCAN", "starting_structure": "a guess, made by putting other elements into another crystal's structure, and relaxing or resizing it with learned potentials"}, "ground_state": {"method": "r²SCAN", "program": "our DFT code", "energy_above_hull_meV_per_atom": 3, "magnetic_order": "none"}, "run_times": {"this_property": ["Our DFT code, r²SCAN single point with Bader charges (5 atoms, 864 k-points): 13 s on 4 vCPUs (AMD EPYC)."]}}